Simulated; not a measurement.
{"material": "P-4m2 InGaP₂(100) [zincblende (110)] on P-42m AgIn₅Se₈(001)", "family": "junctions of semiconductors and insulators", "design": {"substrate": "AgIn5Se8", "film": "InGaP2", "fit": 1}, "method": "One abrupt interface between two stoichiometric slabs in vacuum, at 0 K, with the film strained to the substrate. Indices are on the axes of each space group's standard setting. Each crystal was relaxed beforehand in r²SCAN+rVV10 in VASP. The learned potential PET-MAD ranked its faces and endings, and with D3 chose the arrangement, and but for magnetic metals and some other magnets set the film's thinning and inner displacements and each slab's far face, which DFT holds as they are. r²SCAN+rVV10 in our DFT code (PAW, 480 eV, dipole correction) relaxed up to 6 Å on each side of the interface, and the same atoms of each slab alone, for up to three pairs of endings. The values are those of the pair with the highest work of separation less the cost of its two cuts, which is the potential's less what the bare slabs gain in DFT. Band edges are those of the unstrained bulk crystals in HSE06, plus any spin–orbit shift from r²SCAN in VASP, lined up by the atoms' potentials in each slab's middle, and followed to the interface along any field there.", "check_against_measurements": {"summary": "The valence offsets were compared with published measurements on 103 pairs, whatever face was measured, and the conduction offsets on 40, many of them derived from measured gaps. They were 0.91 and 0.93 eV off (root mean square). Half of the valence offsets were within 0.38 eV, but 19 missed by over 1 eV, and the worst by 3.9 eV. Sorted afterwards, those with a face that is said to be made neutral by a partly filled plane, or with a warning of a field, did no better than predicting no change, and those with a gap of over 6 eV were about 1.2 eV off. The work and the dipole are unchecked. About a fifth of the library was added after this comparison: most of its magnets, ordered alloys and semimetals, every crystal of over 24 atoms, and those with Pr, Nd or a noble gas.", "properties": {"valence offset": {"bar": "missed, with a mean error in a change of 0.92 eV, against a bar of 0.35 and 1.76 for predicting no change", "least_change_taken_as_resolved": "0.95 eV"}, "conduction offset": {"bar": "missed, with a mean error in a change of 0.70 eV, against a bar of 0.35 and 1.42 for predicting no change", "least_change_taken_as_resolved": "0.95 eV"}}}, "warnings": ["Under this face, InGaP₂'s ordered cell has planes with unlike shares of In and Ga, where a random alloy's are alike. So its bare levels and the values belong to this ordering and ending, and needn't be the alloy's.", "InGaP₂ is a small ordered cell, which stands for a crystal whose mixed atoms are usually disordered. Its gap and band edges may differ from a random one's by a few tenths of an eV.", "Nothing tests how far the two crystals would react in time, or whether this interface could be grown. Other faces, endings or oxygen contents can give very different values."], "caution": "Some of these results are doubtful; see the notes after them.", "substrate": {"formula": "AgIn5Se8", "space_group": "P-42m", "lattice_lengths_A": [5.809, 5.809, 11.733], "face": "(001)", "cells_in_the_ending": 2, "outer_planes_before_relaxing": "Ag, Se₄ at 1.4 Å, In₄ at 2.9 Å", "on_the_relaxed_bare_face": "each element's outermost atom lies at a depth of 0.0 Å for Ag, 0.1 Å for Se and 1.7 Å for In", "hse06_gap_eV": 1.18, "r2scan_rvv10_gap_without_spin_orbit_coupling_eV": 0.64, "spin_orbit_coupling_included": true, "bare_ionisation_energy_eV": 6.03, "bare_electron_affinity_eV": 4.85}, "film": {"formula": "InGaP2", "space_group": "P-4m2", "lattice_lengths_A": [3.985, 3.985, 5.709], "face": "(100)", "cells_in_the_ending": 1, "outer_planes_before_relaxing": "InP, GaP at 2.0 Å", "on_the_relaxed_bare_face": "each element's outermost atom lies at a depth of 0.0 Å for P, 0.6 Å for In and 2.1 Å for Ga", "note": "The lattice lengths are the unstrained crystal's, and the bare levels the strained film's.", "hse06_gap_eV": 1.78, "r2scan_rvv10_gap_without_spin_orbit_coupling_eV": 1.39, "spin_orbit_coupling_included": true, "bare_ionisation_energy_eV": 5.42, "bare_electron_affinity_eV": 3.64}, "fit": "3 cells of InGaP₂(100) on 2 of AgIn₅Se₈(001), with [001] along [010], in 67.5 Å² and 128 atoms; the film is strained by +1.8% and −2.8% in the plane and −0.1% along its normal", "values": {"valence_offset_eV": 0.37, "conduction_offset_eV": 0.97, "work_of_separation_J_per_m2": 0.38, "shortest_distance_across_A": 2.43, "interface_dipole_eV": -0.24, "alignment": "staggered (type II), with the lower conduction edge in AgIn₅Se₈ and the higher valence edge in InGaP₂"}, "standard_errors": {}, "definitions": {"valence_offset_eV": "The film's valence edge less the substrate's.", "conduction_offset_eV": "The film's conduction edge less the substrate's.", "work_of_separation_J_per_m2": "The energy to part the interface into two relaxed slabs, with the film still strained.", "shortest_distance_across_A": "The shortest distance between an atom of the substrate and one of the film.", "interface_dipole_eV": "How far joining raises the film's levels against the substrate's, from where a common vacuum level puts them."}, "search": ["the learned potential PET-MAD, with D3's dispersion, relaxed 32 placings of 2 pairs of endings, and has a work of separation of 0.36 J/m² for this one", "AgIn₅Se₈(001) is made neutral by a partly filled outer plane, and ends, before relaxing and in 2 cells of its face, in Ag, Se₄ at 1.4 Å, In₄ at 2.9 Å", "InGaP₂ ends, before relaxing and in one cell of its face, in InP, GaP at 2.0 Å", "InGaP₂'s indices are on its ordered cell's axes, and its (100) is the (110) face of its parent zincblende"], "other_endings": ["in the same DFT with InGaP₂ ending in GaP, InP at 2.0 Å, which ranks 0.09 J/m² behind: valence offset −0.26 eV, conduction offset +0.34 eV, dipole −0.55 eV and work of separation 0.30 J/m², with a bare ionisation energy of 5.74 eV for InGaP₂ and P–Ag nearest across (its joined cell's furthest atom, of Ga, moved 0.61 Å)"], "bonding": "shortest distance across 2.43 Å (P–Ag, the film's atom first); contacts within 1.17 times their covalent radii and 0.7 Å of both atoms' shortest: P–Ag 1.5 per nm² at 2.43 Å, In–Se 1.5 per nm² at 3.06 Å", "structure": {"cell_A": [[0.0, 5.809, 0.0], [-11.618, 0.0, 0.0], [0.0, 0.0, 60.48]], "symbols": "Ag Se Se Se Se In In In In Se Se Se Se In In Se Se Se Se In In In In Se Se Se Se Ag Ag Se Se Se Se In In In In Se Se Se Se In In Se Se Se Se In In In In Se Se Se Se Ag Ga P In P Ga P In P Ga P In P Ga P In P Ga P In P Ga P In P Ga P In P Ga P In P Ga P In P Ga P In P Ga P In P Ga P In P Ga P In P Ga P In P Ga P In P Ga P In P Ga P In P Ga P In P", "substrate_atoms": 56, "positions_from_the_learned_potential_A": [[-0.0, 0.0, 7.19], [-1.73, 1.73, 7.39], [-4.37, 4.37, 7.32], [-7.25, 1.46, 7.33], [-9.89, 4.08, 7.39], [-11.62, 2.91, 8.93], [-3.01, 5.8, 8.88], [-5.81, 2.91, 8.83], [-8.6, 0.02, 8.88], [-1.34, 4.53, 10.56], [-4.52, 1.35, 10.58], [-7.1, 4.46, 10.58], [-10.28, 1.29, 10.56], [-2.9, 2.9, 11.89], [-8.71, 2.9, 11.89], [-1.31, 1.31, 13.2], [-4.5, 4.5, 13.2], [-7.11, 1.31, 13.2], [-10.31, 4.5, 13.2], [-2.9, 0.0, 14.88], [0.0, 2.9, 14.88], [-8.71, 0.0, 14.88], [-5.81, 2.9, 14.88], [-1.6, 4.21, 16.4], [-4.21, 1.6, 16.4], [-7.41, 4.21, 16.4], [-10.02, 1.6, 16.4], [0.0, 0.0, 17.76], [-5.81, 0.0, 17.76], [-1.6, 1.6, 19.12], [-4.21, 4.21, 19.12], [-7.41, 1.6, 19.12], [-10.02, 4.21, 19.12], [0.0, 2.9, 20.64], [-2.9, 0.0, 20.64], [-5.81, 2.9, 20.64], [-8.71, 0.0, 20.64], [-1.31, 4.5, 22.32], [-4.5, 1.31, 22.32], [-7.11, 4.5, 22.32], [-10.31, 1.31, 22.32], [-2.9, 2.9, 23.63], [-8.71, 2.9, 23.63], [-1.34, 1.38, 25.09], [-4.42, 4.54, 25.02], [-7.06, 1.33, 24.87], [-10.35, 4.44, 24.93], [-2.87, 5.81, 26.77], [-11.55, 2.9, 26.77], [-8.73, 0.03, 26.47], [-5.84, 2.94, 26.58], [-1.27, 4.49, 28.33], [-4.3, 1.63, 28.13], [-7.46, 4.27, 28.12], [-10.0, 1.42, 28.11], [-6.48, 0.54, 29.29], [-3.12, 0.58, 52.58], [-1.19, 5.31, 53.29], [-1.18, 3.87, 51.17], [-3.12, 2.27, 50.98], [-3.12, 0.93, 49.01], [-1.18, 5.38, 49.08], [-1.18, 3.86, 47.06], [-3.12, 2.25, 47.06], [-3.12, 0.95, 45.07], [-1.18, 5.41, 45.07], [-1.18, 3.86, 43.08], [-3.12, 2.25, 43.08], [-3.12, 0.95, 41.09], [-1.18, 5.41, 41.09], [-1.18, 3.86, 39.1], [-3.12, 2.25, 39.09], [-3.12, 0.95, 37.1], [-1.18, 5.41, 37.1], [-1.17, 3.88, 35.08], [-3.11, 2.26, 35.15], [-3.08, 1.01, 33.14], [-1.19, 5.42, 33.05], [-1.24, 3.68, 31.2], [-3.11, 2.06, 31.06], [-7.0, 0.58, 52.58], [-5.06, 5.31, 53.29], [-5.06, 3.87, 51.17], [-6.99, 2.27, 50.98], [-6.99, 0.93, 49.01], [-5.06, 5.38, 49.08], [-5.06, 3.86, 47.06], [-6.99, 2.25, 47.06], [-6.99, 0.95, 45.07], [-5.06, 5.41, 45.07], [-5.06, 3.86, 43.08], [-6.99, 2.25, 43.08], [-6.99, 0.95, 41.09], [-5.06, 5.41, 41.09], [-5.06, 3.86, 39.1], [-6.99, 2.25, 39.09], [-6.99, 0.95, 37.1], [-5.06, 5.41, 37.1], [-5.05, 3.85, 35.13], [-7.0, 2.25, 35.12], [-7.0, 0.92, 33.14], [-5.03, 5.43, 33.13], [-4.99, 3.53, 31.53], [-6.98, 2.12, 31.1], [-10.87, 0.58, 52.58], [-8.93, 5.31, 53.29], [-8.93, 3.87, 51.17], [-10.87, 2.27, 50.98], [-10.86, 0.93, 49.01], [-8.93, 5.38, 49.08], [-8.93, 3.86, 47.06], [-10.87, 2.25, 47.06], [-10.87, 0.95, 45.07], [-8.93, 5.41, 45.07], [-8.93, 3.86, 43.08], [-10.87, 2.25, 43.08], [-10.87, 0.95, 41.09], [-8.93, 5.41, 41.09], [-8.93, 3.86, 39.1], [-10.87, 2.25, 39.09], [-10.87, 0.95, 37.1], [-8.93, 5.41, 37.1], [-8.94, 3.87, 35.1], [-10.87, 2.24, 35.13], [-10.9, 1.01, 33.08], [-8.95, 5.42, 33.06], [-8.99, 3.54, 31.4], [-10.93, 2.13, 31.01]], "relaxed_positions_A": [[-0.0, 0.0, 7.19], [-1.73, 1.73, 7.39], [-4.37, 4.37, 7.32], [-7.25, 1.46, 7.33], [-9.89, 4.08, 7.39], [-11.62, 2.91, 8.93], [-3.01, 5.8, 8.88], [-5.81, 2.91, 8.83], [-8.6, 0.02, 8.88], [-1.34, 4.53, 10.56], [-4.52, 1.35, 10.58], [-7.1, 4.46, 10.58], [-10.28, 1.29, 10.56], [-2.9, 2.9, 11.89], [-8.71, 2.9, 11.89], [-1.31, 1.31, 13.2], [-4.5, 4.5, 13.2], [-7.11, 1.31, 13.2], [-10.31, 4.5, 13.2], [-2.9, 0.0, 14.88], [0.0, 2.9, 14.88], [-8.71, 0.0, 14.88], [-5.81, 2.9, 14.88], [-1.6, 4.21, 16.4], [-4.21, 1.6, 16.4], [-7.41, 4.21, 16.4], [-10.02, 1.6, 16.4], [0.0, 0.0, 17.76], [-5.81, 0.0, 17.76], [-1.6, 1.6, 19.12], [-4.21, 4.21, 19.12], [-7.41, 1.6, 19.12], [-10.02, 4.21, 19.12], [0.0, 2.9, 20.64], [-2.9, 0.0, 20.64], [-5.81, 2.9, 20.64], [-8.71, 0.0, 20.64], [-1.31, 4.5, 22.32], [-4.5, 1.31, 22.32], [-7.11, 4.5, 22.32], [-10.31, 1.31, 22.32], [-2.9, 2.9, 23.63], [-8.71, 2.9, 23.63], [-1.32, 1.38, 25.06], [-4.42, 4.55, 25.0], [-7.06, 1.33, 24.85], [-10.35, 4.45, 24.92], [-2.85, 5.81, 26.75], [-11.56, 2.91, 26.77], [-8.73, 0.04, 26.47], [-5.82, 2.93, 26.56], [-1.28, 4.49, 28.31], [-4.32, 1.59, 28.12], [-7.43, 4.28, 28.09], [-10.02, 1.43, 28.11], [-6.53, 0.55, 29.32], [-3.13, 0.59, 52.59], [-1.19, 5.32, 53.3], [-1.18, 3.88, 51.17], [-3.12, 2.28, 50.99], [-3.12, 0.93, 49.02], [-1.18, 5.38, 49.09], [-1.19, 3.86, 47.07], [-3.12, 2.26, 47.07], [-3.12, 0.95, 45.08], [-1.19, 5.41, 45.08], [-1.19, 3.86, 43.09], [-3.12, 2.26, 43.08], [-3.12, 0.95, 41.09], [-1.19, 5.41, 41.09], [-1.19, 3.86, 39.1], [-3.12, 2.26, 39.1], [-3.12, 0.95, 37.11], [-1.19, 5.41, 37.11], [-1.17, 3.88, 35.09], [-3.11, 2.26, 35.15], [-3.09, 1.01, 33.14], [-1.19, 5.42, 33.06], [-1.23, 3.66, 31.25], [-3.1, 2.05, 31.05], [-7.0, 0.59, 52.59], [-5.06, 5.32, 53.3], [-5.06, 3.88, 51.17], [-7.0, 2.28, 50.99], [-6.99, 0.93, 49.02], [-5.06, 5.38, 49.09], [-5.06, 3.86, 47.07], [-6.99, 2.26, 47.07], [-6.99, 0.95, 45.08], [-5.06, 5.41, 45.08], [-5.06, 3.86, 43.09], [-6.99, 2.26, 43.08], [-6.99, 0.95, 41.09], [-5.06, 5.41, 41.09], [-5.06, 3.86, 39.1], [-6.99, 2.26, 39.1], [-6.99, 0.95, 37.11], [-5.06, 5.41, 37.11], [-5.06, 3.85, 35.13], [-7.0, 2.25, 35.13], [-7.0, 0.93, 33.15], [-5.03, 5.44, 33.13], [-4.99, 3.54, 31.52], [-6.98, 2.13, 31.11], [-10.87, 0.59, 52.59], [-8.94, 5.32, 53.3], [-8.93, 3.88, 51.17], [-10.87, 2.28, 50.99], [-10.87, 0.93, 49.02], [-8.93, 5.38, 49.09], [-8.93, 3.86, 47.07], [-10.87, 2.26, 47.07], [-10.87, 0.95, 45.08], [-8.93, 5.41, 45.08], [-8.93, 3.86, 43.09], [-10.87, 2.26, 43.08], [-10.87, 0.95, 41.09], [-8.93, 5.41, 41.09], [-8.93, 3.86, 39.1], [-10.87, 2.26, 39.1], [-10.87, 0.95, 37.11], [-8.93, 5.41, 37.11], [-8.94, 3.87, 35.1], [-10.87, 2.25, 35.13], [-10.9, 1.02, 33.09], [-8.95, 5.43, 33.07], [-8.99, 3.55, 31.4], [-10.93, 2.11, 31.01]], "largest_force_eV_per_A": 0.023}, "notes_on_the_results": {"warnings": ["AgIn₅Se₈'s bare levels, and so the dipole, are those of its partly filled plane, and may be far from a real surface's. So may the line-up, where the crystals hardly bond."]}, "run_times": ["structure search with the learned potential PET-MAD and D3 (128 atoms): 402 s on 16 vCPUs (AMD EPYC).", "r²SCAN+rVV10 potentials and edges of a bulk crystal in our DFT code, 2 runs (4 to 14 atoms): 5 to 7 s each on 16 vCPUs (AMD EPYC).", "HSE06 band edges of a bulk crystal in our DFT code, 2 runs (4 to 14 atoms): 8 to 17 s each on 16 vCPUs (AMD EPYC).", "r²SCAN+rVV10 relaxation of a slab in our DFT code, 5 runs (56 to 128 atoms): 39 to 551 s each on 16 vCPUs (AMD EPYC, Intel Xeon).", "r²SCAN+rVV10 single point of a slab in our DFT code, 5 runs (56 to 128 atoms): 25 to 256 s each on 16 vCPUs (AMD EPYC, Intel Xeon)."]}